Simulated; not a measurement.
{"film": "amorphous Ga–Zn oxide (Ga:Zn = 2:1)", "defect": "one H in an oxygen vacancy", "series": "Single H atoms in oxygen vacancies in amorphous Ga–Zn oxide (Ga:Zn = 2:1), from site to site", "method": "Plane-wave PAW DFT in our DFT code, at the one k-point (¼, ¼, ¼) and at the film's own fixed lattice. r²SCAN found the structures, with the middle of a smooth cutoff at 330 eV in the searches and then at 540 eV. HSE06, DD-PBE0 and HISS are single points at those structures, at 510 eV. DD-PBE0 has 1/ε∞ = 0.313 of exact exchange, by the film's calculated ε∞, and HISS is a double range-separated hybrid. An even number of electrons was relaxed without spin, and then tested for a lower magnetic state in r²SCAN, but in the hybrids only at saddles with a narrow gap. \"HSE06, relaxed\" is no single point, but has each structure converged again in HSE06. At each charge DFT relaxed starting structures about the site, and for a full shell that stayed there a learned potential proposed more. The lowest form at the site was taken, which needn't be the lowest in the cell. Where hops were searched, it then settled, step by step, into any lower minimum that it reaches with its electrons kept, either over less than 0.2 eV or, if that minimum is no hop away, by a way no higher than its lowest hop. Values are for the settled form unless they say otherwise. Only forms with the H on metal were searched, and a hydroxyl beside trapped electrons may lie lower. Further electrons count as the defect's if a metal within 4.2 Å of the H has a good share of them, so their trap may be a new bond beside it. Some starts at −1 moved metals or an O by 1 to 3 Å to make room for one, and how fast such a form arises is unknown. The learned potential followed up only the first round of those starts, and only where that gave a new or lower form. A hop moves an O or H by over 1.5 Å to another site, or changes what an H is bonded to. It keeps any trapped electrons at every minimum and saddle on its way, and in r²SCAN has a barrier back of at least 0.15 eV. Its barrier is r²SCAN's highest saddle over the start, with no zero-point energy or correction for images. Where it has several, those within 0.1 eV of that one were tested too, and some lower ones, as where its prefactor is large. Its rate adds the waiting time over any of them that lengthens the wait by a quarter or more in some method. An untested one may still be the slowest. A rate is along that one way, and counts no time in any minimum but the start. A hop's end may fall further. A single hop may be undone, so these aren't the activation energies of diffusion. Climbing-image nudged elastic bands (NEBs) ran towards the likeliest neighbouring minima. A saddle was sought at each hump, and any that converged was relaxed down both sides, until saddles, or NEBs with no hump, joined the two ends, or a few rounds had run. The lowest hops found are given, with each sort of end in turn. Rates are from harmonic transition-state theory with quantum modes and no thermal expansion, times Skodje and Truhlar's tunnelling factor for a parabolic barrier. A prefactor is one saddle's rate divided by exp(−barrier/kT), so it includes the zero-point energy, which the barrier leaves out. Every method's rate has r²SCAN's prefactor, in which any other mode within 15 cm⁻¹ of zero counts as 15. The modes are the whole cell's, at the lower cutoff. Structures and charges are r²SCAN's. In, Ga and Zn count as bonded to O within 2.65, 2.35 and 2.5 Å, and to H within 2.45, 2.2 and 2.25. A bond to O is broken or made if it passes that by 0.15 Å on both sides. Coordinates are in Å from the O, the vacant site, the H or the middle of two H.", "film's_making": "The film is modelled by 8 cubic, periodic and stoichiometric cells of 168 atoms, with no surface and no hydrogen of their own. A learned potential cooled each from a melt, at 10 K/ps from 1,900 to 700 K, at no pressure. r²SCAN relaxed the cells to zero pressure, though a cube keeps a shear stress of about 1 GPa, and aged them: it put a vacancy (neutral, and +2) or a proton at each O, or a hydride beside each metal atom, relaxed, undid that and relaxed again, and kept any form that was over 0.04 eV lower with no O–O or metal–metal bond. A wider search can still find lower ones. A sputtered or ALD film isn't made so, and its structure may differ.", "known_errors": "At 34 sites r²SCAN's search was repeated with twice the effort and another seed. Of their 50 lowest barriers, 37 stayed within 0.05 eV. The rest moved by a median of 24%, and three several-fold, mostly as the defect began in another form. At the full cutoff and with opposite finite differences, 12 hops' r²SCAN prefactors moved by 0.08 of a decade (root mean square; 20%), but the harmonic approximation itself wasn't tested. Converged again in cells eight times as large, in r²SCAN at the lower cutoff, 61 barriers moved by 0.10 eV (root mean square; 12% of their mean), and most where the defect rearranges the film widely. Nine more had saddles whose filled level lay over r²SCAN's conduction edge or within 0.3 eV of it, and at least four of those ionised. Even with their electrons kept at the defect, the nine fell by 25% on average (17% in HSE06 at those structures), and two by over 75%. At the same structures, 31 r²SCAN barriers differed in VASP by 0.05 eV (root mean square; 6%). Against the RPA at the same structures, 36 barriers of defects with H were on average 12% lower in r²SCAN, and 7 to 8% in HSE06 and DD-PBE0, while HISS's scattered by 12%. For 24 of bare vacancies, the root mean square difference was 5% in HSE06 and DD-PBE0, 10% in r²SCAN and 14% in HISS.", "lab_check": "We found no measured barrier or rate that is known to be this defect's, so these values are unchecked. Models of films' anneals and transistors' drift that were built on like calculations have missed their tests against measurements.", "cell": {"atoms": "Ga48 Zn24 O96", "side_Å": 12.84, "film's_density_g/cm³": 5.08}, "site": "cell 6, site 79 (Ga3), an O that was chosen at random, apart from its cell's others", "charges": [{"charge": "+1", "start": {"vacant_O_site_in_the_perfect_film,_which_isn't_the_chosen_one": {"its_metals_(and_how_many_O_each_has)": "Ga at 1.82 Å (4 O), Ga at 1.88 Å (4 O), Zn at 1.99 Å (4 O)", "Bader_charge_e": -1.3, "electron's_potential_energy_over_the_mean_at_O_eV": 0.14}, "hydrogen_is": "H on metal", "hydrogen": [{"nearest_O_Å": 2.415, "its_metals": "Ga at 1.55 Å (3 O), Ga at 2.17 Å (4 O)", "Bader_charge_e": -0.38}]}, "search": "88 relaxations at neighbouring places, 72 NEBs and 87 saddles", "hops": [{"hop": "the O about the H rearrange", "saddles_on_the_way": 2, "at_the_highest": "a rearrangement on the way", "H_moves_Å": [0.54], "film's_change": {"furthest_move": "O by 1.52 Å", "move_over_0.5_Å": "8 O and 2 Ga", "bonds_broken": "4 Ga–O and 1 Zn–O", "bonds_made": "5 Ga–O and 1 Zn–O"}, "saddle": {"its_unstable_mode_moves_most": "Ga", "hydrogen": [{"nearest_O_Å": 2.691, "its_metals": "Ga at 1.58 Å (3 O)", "Bader_charge_e": -0.42}], "moving_O's_metals": "Ga at 1.85 Å (4 O), Ga at 1.90 Å (4 O), Zn at 2.11 Å (4 O)", "atoms_within_3.5_Å_of_the_moving_O_xyz": "O 0.00 0.00 0.00; Ga 0.47 -0.15 1.79; Ga 1.47 0.81 -0.90; Zn -2.09 0.10 -0.28; Ga -0.10 -2.59 0.36; O 2.26 -0.22 1.46; O -0.40 -1.85 2.03; O 0.76 0.47 -2.63; O -2.31 0.78 1.47; O -2.10 0.98 -1.98; O 2.77 -0.49 -1.25; O -1.16 -2.76 -1.04; O 2.15 2.50 -0.61; O 1.64 -2.94 0.14; O 0.42 0.87 3.23; Ga -0.98 0.20 -3.22; Zn -1.58 2.47 1.70; Zn 3.04 -1.55 0.36", "imaginary_wavenumber_cm⁻¹": 107}, "end": {"hydrogen_is": "H on metal", "hydrogen": [{"nearest_O_Å": 2.857, "its_metals": "Ga at 1.54 Å (3 O)", "Bader_charge_e": -0.37}]}, "end_over_the_start_eV": {"r²SCAN": 0.24, "HSE06": 0.26, "DD-PBE0": 0.23, "HISS": 0.28, "HSE06, relaxed": 0.26}, "barrier_eV": {"r²SCAN": 0.45, "HSE06": 0.48, "DD-PBE0": 0.47, "HISS": 0.54, "HSE06, relaxed": 0.48}, "barrier's_range_across_methods": {"eV": 0.09, "percent_of_their_mean": 20}, "zero-point_change_eV": 0.01, "rates": {"100 °C": {"prefactor_THz": 0.7, "log10_of_the_rate_per_second": {"r²SCAN": 5.8, "HSE06": 5.4, "DD-PBE0": 5.5, "HISS": 4.5, "HSE06, relaxed": 5.4}, "range_in_decades": 1.3, "H's_rate_over_D's": 1.1}, "250 °C": {"prefactor_THz": 0.69, "log10_of_the_rate_per_second": {"r²SCAN": 7.5, "HSE06": 7.2, "DD-PBE0": 7.3, "HISS": 6.6, "HSE06, relaxed": 7.2}, "range_in_decades": 0.9, "H's_rate_over_D's": 1.1}, "400 °C": {"prefactor_THz": 0.69, "log10_of_the_rate_per_second": {"r²SCAN": 8.5, "HSE06": 8.3, "DD-PBE0": 8.3, "HISS": 7.8, "HSE06, relaxed": 8.2}, "range_in_decades": 0.7, "H's_rate_over_D's": 1.1}}}, {"hop": "from H on metal to a hydroxyl", "saddles_on_the_way": 1, "H_moves_Å": [1.64], "film's_change": {"furthest_move": "O by 1.17 Å", "move_over_0.5_Å": "2 O and 1 Zn", "bonds_broken": "2 Ga–O and 1 Zn–O", "bonds_made": "2 Ga–O"}, "saddle": {"its_unstable_mode_moves_most": "H", "hydrogen": [{"nearest_O_Å": 1.311, "next_O_Å": 3.07, "between_those_O_Å": 4.06, "nearest_O's_metals": "Ga at 1.90 Å (4 O), Zn at 2.02 Å (4 O), Zn at 2.03 Å (4 O)", "its_metals": "Ga at 1.85 Å (3 O)", "Bader_charge_e": 0.2}], "atoms_within_3.5_Å_of_the_moving_H_xyz": "H 0.00 0.00 0.00; O -1.08 -0.43 -0.60; Ga 1.74 0.30 0.55; Ga -0.86 -2.30 -0.86; Zn -2.56 0.17 0.64; Zn -1.33 0.57 -2.33; O 2.76 0.76 -1.11; O 0.01 -3.04 0.52; O 2.74 -1.36 0.42; O -0.24 3.17 -0.52; O -2.02 -0.07 2.52; O 0.71 1.89 2.59; Ga 0.70 3.07 1.01; O 0.28 1.35 -3.08; O -2.64 2.13 0.78; Ga -0.72 0.94 3.28", "imaginary_wavenumber_cm⁻¹": 1191}, "end": {"hydrogen_is": "a hydroxyl", "hydrogen": [{"nearest_O_Å": 0.975, "next_O_Å": 2.47, "between_those_O_Å": 3.29, "nearest_O's_metals": "Ga at 1.97 Å (4 O), Zn at 2.12 Å (4 O), Zn at 2.12 Å (4 O)", "Bader_charge_e": 0.58}], "trapped_electrons": {"of_the_highest_filled_level": "Ga with 3 O has 18% (and gains 0.65 e), Ga with 3 O has 16% (and gains 0.56 e)", "closest_of_those_metals": "Ga–Ga at 2.43 Å, against 3.05 in the perfect film"}}, "end_over_the_start_eV": {"r²SCAN": 0.33, "HSE06": 0.34, "DD-PBE0": 0.39, "HISS": 0.5}, "barrier_eV": {"r²SCAN": 0.85, "HSE06": 0.93, "DD-PBE0": 1.02, "HISS": 1.14, "HSE06, relaxed": 0.94}, "barrier's_range_across_methods": {"eV": 0.29, "percent_of_their_mean": 30}, "zero-point_change_eV": -0.09, "rates": {"100 °C": {"prefactor_THz": 400.0, "log10_of_the_rate_per_second": {"r²SCAN": 3.1, "HSE06": 2.0, "DD-PBE0": 0.9, "HISS": -0.8, "HSE06, relaxed": 1.9}, "range_in_decades": 3.9, "H's_rate_over_D's": 4.0}, "250 °C": {"prefactor_THz": 130.0, "log10_of_the_rate_per_second": {"r²SCAN": 5.9, "HSE06": 5.1, "DD-PBE0": 4.3, "HISS": 3.1, "HSE06, relaxed": 5.1}, "range_in_decades": 2.8, "H's_rate_over_D's": 2.3}, "400 °C": {"prefactor_THz": 80.0, "log10_of_the_rate_per_second": {"r²SCAN": 7.5, "HSE06": 6.9, "DD-PBE0": 6.3, "HISS": 5.4, "HSE06, relaxed": 6.9}, "range_in_decades": 2.2, "H's_rate_over_D's": 1.9}}, "notes": ["At the end, relaxing in HSE06 led to another structure, with a move of 0.9 Å, so that has no value."]}, {"hop": "from H on metal to a hydroxyl", "saddles_on_the_way": 2, "H_moves_Å": [2.56], "film's_change": {"furthest_move": "O by 1.29 Å", "move_over_0.5_Å": "9 O and 3 Ga", "bonds_broken": "4 Ga–O and 1 Zn–O", "bonds_made": "7 Ga–O"}, "saddle": {"its_unstable_mode_moves_most": "H", "hydrogen": [{"nearest_O_Å": 1.419, "next_O_Å": 2.53, "between_those_O_Å": 2.82, "nearest_O's_metals": "Ga at 1.83 Å (4 O), Ga at 1.88 Å (4 O)", "its_metals": "Ga at 1.82 Å (3 O), Ga at 1.93 Å (3 O)", "Bader_charge_e": -0.03}], "atoms_within_3.5_Å_of_the_moving_H_xyz": "H 0.00 0.00 0.00; O -0.06 -0.16 1.41; Ga 1.22 -0.75 -1.13; Ga -0.12 1.48 -1.24; O 2.46 -0.52 0.20; Ga -1.87 -0.19 1.72; O -0.52 2.66 0.12; Ga 1.22 0.84 2.35; O 1.65 1.90 -1.60; O -2.74 -1.40 0.69; O 1.29 -2.54 -1.57", "imaginary_wavenumber_cm⁻¹": 1139}, "end": {"hydrogen_is": "a hydroxyl", "hydrogen": [{"nearest_O_Å": 0.978, "next_O_Å": 1.9, "between_those_O_Å": 2.76, "nearest_O's_metals": "Ga at 1.88 Å (4 O), Ga at 1.99 Å (5 O)", "Bader_charge_e": 0.61}], "trapped_electrons": {"of_the_highest_filled_level": "Ga with 3 O has 19% (and gains 0.66 e), Ga with 3 O has 17% (and gains 0.57 e)", "closest_of_those_metals": "Ga–Ga at 2.41 Å, against 3.05 in the perfect film"}}, "end_over_the_start_eV": {"r²SCAN": 0.27, "HSE06": 0.3, "DD-PBE0": 0.37, "HISS": 0.57, "HSE06, relaxed": 0.3}, "barrier_eV": {"r²SCAN": 1.02, "HSE06": 1.1, "DD-PBE0": 1.18, "HISS": 1.39, "HSE06, relaxed": 1.1}, "barrier's_range_across_methods": {"eV": 0.37, "percent_of_their_mean": 32}, "zero-point_change_eV": -0.07, "rates": {"100 °C": {"prefactor_THz": 53.0, "log10_of_the_rate_per_second": {"r²SCAN": -0.1, "HSE06": -1.1, "DD-PBE0": -2.2, "HISS": -5.0, "HSE06, relaxed": -1.1}, "range_in_decades": 4.9, "H's_rate_over_D's": 3.4}, "250 °C": {"prefactor_THz": 19.0, "log10_of_the_rate_per_second": {"r²SCAN": 3.4, "HSE06": 2.7, "DD-PBE0": 1.9, "HISS": -0.1, "HSE06, relaxed": 2.7}, "range_in_decades": 3.5, "H's_rate_over_D's": 2.2}, "400 °C": {"prefactor_THz": 12.0, "log10_of_the_rate_per_second": {"r²SCAN": 5.4, "HSE06": 4.9, "DD-PBE0": 4.3, "HISS": 2.7, "HSE06, relaxed": 4.9}, "range_in_decades": 2.7, "H's_rate_over_D's": 1.8}}}]}], "note_on_the_runs": "A run of rough relaxations has up to four, with the time of all and the steps of the longest.", "run_times": ["rough r²SCAN relaxations of a search, in our DFT code, 26 runs (168 atoms): 409 to 2,105 s each on 4 vCPUs (AMD EPYC, Intel Xeon).", "rough r²SCAN bands, with their saddles and descents, in our DFT code, 33 runs (168 atoms): 265 to 10,505 s each on 4 vCPUs (AMD EPYC, Intel Xeon).", "rough r²SCAN bands, with their saddles and descents, in our DFT code, 39 runs (168 atoms): 134 to 6,163 s each on 8 vCPUs (AMD EPYC, AMD EPYC 9755, Intel Xeon).", "r²SCAN saddle search and single point, in our DFT code, 2 runs (168 atoms): 214 to 220 s each on 8 vCPUs (AMD EPYC).", "single points in HSE06, DD-PBE0, HISS, with the search for lower states, in our DFT code, 6 runs (168 atoms): 37 to 62 s each on one H100.", "HSE06 saddle search and single point, in our DFT code, 3 runs (168 atoms): 25 to 32 s each on one H100.", "r²SCAN relaxation and single point, in our DFT code, 2 runs (168 atoms): 155 to 199 s each on 8 vCPUs (AMD EPYC).", "HSE06 relaxation and single point, in our DFT code, 3 runs (168 atoms): 21 to 34 s each on one H100.", "the whole cell's rough r²SCAN force constants, by finite differences, in our DFT code, 5 runs (168 atoms): 162 to 186 s each on one H100.", "r²SCAN saddle search and single point, in our DFT code (168 atoms): 15 s on one H100.", "r²SCAN relaxation and single point, in our DFT code (168 atoms): 12 s on one H100.", "single points in r²SCAN, HSE06, DD-PBE0, HISS, with the search for lower states, in our DFT code, 2 runs (168 atoms): 39 to 42 s each on one H100."]}